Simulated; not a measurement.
{"material": "Fm-3m Rb₂Se(110) on Pnma SrZrO₃(001)", "family": "junctions of semiconductors and insulators", "design": {"substrate": "SrZrO3", "film": "Rb2Se", "fit": 1}, "method": "One abrupt interface between two stoichiometric slabs in vacuum, at 0 K, with the film strained to the substrate. Indices are on the axes of each space group's standard setting. Each crystal was relaxed beforehand in r²SCAN+rVV10 in VASP. The learned potential PET-MAD ranked its faces and endings, and with D3 chose the arrangement, and but for magnetic metals and some other magnets set the film's thinning and inner displacements and each slab's far face, which DFT holds as they are. r²SCAN+rVV10 in our DFT code (PAW, 480 eV, dipole correction) relaxed up to 6 Å on each side of the interface, and the same atoms of each slab alone, for up to three pairs of endings. The values are those of the pair with the highest work of separation less the cost of its two cuts, which is the potential's less what the bare slabs gain in DFT. Band edges are those of the unstrained bulk crystals in HSE06, plus any spin–orbit shift from r²SCAN in VASP, lined up by the atoms' potentials in each slab's middle, and followed to the interface along any field there.", "check_against_measurements": {"summary": "The valence offsets were compared with published measurements on 103 pairs, whatever face was measured, and the conduction offsets on 40, many of them derived from measured gaps. They were 0.91 and 0.93 eV off (root mean square). Half of the valence offsets were within 0.38 eV, but 19 missed by over 1 eV, and the worst by 3.9 eV. Sorted afterwards, those with a face that is said to be made neutral by a partly filled plane, or with a warning of a field, did no better than predicting no change, and those with a gap of over 6 eV were about 1.2 eV off. The work and the dipole are unchecked. About a fifth of the library was added after this comparison: most of its magnets, ordered alloys and semimetals, every crystal of over 24 atoms, and those with Pr, Nd or a noble gas.", "properties": {"valence offset": {"bar": "missed, with a mean error in a change of 0.92 eV, against a bar of 0.35 and 1.76 for predicting no change", "least_change_taken_as_resolved": "0.95 eV"}, "conduction offset": {"bar": "missed, with a mean error in a change of 0.70 eV, against a bar of 0.35 and 1.42 for predicting no change", "least_change_taken_as_resolved": "0.95 eV"}}}, "known_limit": "Our DFT code often warns that a k-mesh, which is shifted off Γ, lacks the crystal's symmetry. For 107 bulk crystals with that warning, the HSE06 gaps were within 0.1 eV of VASP's. Its effect on the slabs is untested.", "warnings": ["Nothing tests how far the two crystals would react in time, or whether this interface could be grown. Other faces, endings or oxygen contents can give very different values."], "substrate": {"formula": "SrZrO3", "space_group": "Pnma", "lattice_lengths_A": [5.826, 8.203, 5.782], "face": "(001)", "cells_in_the_ending": 1, "outer_planes_before_relaxing": "O₂, O at 0.8 Å, Sr₂Zr₂ at 1.2 Å, O at 1.6 Å", "on_the_relaxed_bare_face": "each element's outermost atom lies at a depth of 0.0 Å for O, 0.7 Å for Sr and 0.9 Å for Zr", "hse06_gap_eV": 5.3, "r2scan_rvv10_gap_without_spin_orbit_coupling_eV": 4.28, "spin_orbit_coupling_included": true, "bare_ionisation_energy_eV": 7.03, "bare_electron_affinity_eV": 1.72}, "film": {"formula": "Rb2Se", "space_group": "Fm-3m", "lattice_lengths_A": [7.993, 7.993, 7.993], "face": "(110)", "cells_in_the_ending": 1, "outer_planes_before_relaxing": "Rb₂Se, Rb₂Se at 2.8 Å", "on_the_relaxed_bare_face": "each element's outermost atom lies at a depth of 0.0 Å for Rb and 0.2 Å for Se", "note": "The lattice lengths are the unstrained crystal's, and the bare levels the strained film's.", "hse06_gap_eV": 2.63, "r2scan_rvv10_gap_without_spin_orbit_coupling_eV": 2.12, "spin_orbit_coupling_included": true, "bare_ionisation_energy_eV": 4.13, "bare_electron_affinity_eV": 1.5}, "fit": "1 cell of Rb₂Se(110) on 1 of SrZrO₃(001), with [1-10] along [100], in 47.8 Å² and 91 atoms; the film is strained by +3.1% and +2.6% in the plane and −2.3% along its normal", "values": {"valence_offset_eV": 1.62, "conduction_offset_eV": -1.06, "work_of_separation_J_per_m2": 0.78, "shortest_distance_across_A": 2.85, "interface_dipole_eV": -1.28, "alignment": "straddling (type I), with the lower conduction edge in Rb₂Se and the higher valence edge in Rb₂Se"}, "standard_errors": {}, "definitions": {"valence_offset_eV": "The film's valence edge less the substrate's.", "conduction_offset_eV": "The film's conduction edge less the substrate's.", "work_of_separation_J_per_m2": "The energy to part the interface into two relaxed slabs, with the film still strained.", "shortest_distance_across_A": "The shortest distance between an atom of the substrate and one of the film.", "interface_dipole_eV": "How far joining raises the film's levels against the substrate's, from where a common vacuum level puts them."}, "search": ["the learned potential PET-MAD, with D3's dispersion, relaxed 32 placings of 2 pairs of endings, and has a work of separation of 0.84 J/m² for this one", "SrZrO₃ ends, before relaxing and in one cell of its face, in O₂, O at 0.8 Å, Sr₂Zr₂ at 1.2 Å, O at 1.6 Å", "Rb₂Se ends, before relaxing and in one cell of its face, in Rb₂Se, Rb₂Se at 2.8 Å"], "other_endings": ["in the same DFT with SrZrO₃ ending in O, O at 0.4 Å, O at 1.2 Å, Sr₂Zr₂ at 1.7 Å (the cut goes through a plane of O₂, and leaves it partly filled, with O), which ranks 0.27 J/m² behind: valence offset +1.57 eV, conduction offset −1.10 eV, dipole −1.61 eV and work of separation 0.65 J/m², with a bare ionisation energy of 7.31 eV for SrZrO₃ and Rb–O nearest across (its joined cell's furthest atom, of O, moved 1.01 Å)"], "bonding": "shortest distance across 2.85 Å (Rb–O, the film's atom first); contacts within 1.17 times their covalent radii and 0.7 Å of both atoms' shortest: Rb–O 10.5 per nm² at 2.85–2.99 Å, Se–Zr 2.1 per nm² at 3.01 Å, Rb–Sr 4.2 per nm² at 3.39–3.45 Å, Se–Sr 2.1 per nm² at 3.49 Å", "structure": {"cell_A": [[5.826, 0.0, 0.0], [0.0, 8.203, 0.0], [0.0, 0.0, 51.2]], "symbols": "O O O Sr Zr Zr Sr O O O O O O Sr Zr Zr Sr O O O O O O Sr Zr Zr Sr O O O O O O Sr Zr Zr Sr O O O O O O Sr Zr Zr Sr O O O O O O Sr Zr Zr Sr O O O O O O Sr Zr Zr Sr O O O Rb Rb Se Rb Rb Se Rb Rb Se Rb Rb Se Rb Rb Se Rb Rb Se Rb Rb Se", "substrate_atoms": 70, "positions_from_the_learned_potential_A": [[1.92, 4.05, 6.75], [1.92, 0.05, 6.75], [5.61, 6.15, 7.26], [3.08, 2.05, 7.63], [0.24, 8.16, 7.7], [0.24, 4.15, 7.7], [3.06, 6.16, 7.47], [5.65, 2.05, 7.7], [4.13, 4.29, 8.85], [4.13, 8.01, 8.85], [1.12, 4.35, 9.45], [1.12, 7.95, 9.45], [2.74, 2.05, 10.12], [5.63, 6.15, 10.55], [2.95, 0.01, 10.52], [2.95, 4.09, 10.52], [0.18, 2.05, 10.58], [3.03, 6.15, 10.93], [4.59, 3.79, 11.77], [4.59, 0.31, 11.77], [1.67, 3.79, 12.21], [1.67, 0.31, 12.21], [0.11, 6.15, 13.02], [3.09, 2.05, 13.4], [0.0, 0.0, 13.44], [0.0, 4.1, 13.44], [2.74, 6.15, 13.47], [5.72, 2.05, 13.86], [4.15, 4.41, 14.66], [4.15, 7.89, 14.66], [1.24, 4.41, 15.1], [1.24, 7.89, 15.1], [2.81, 2.05, 15.91], [5.65, 6.15, 16.29], [2.91, 0.0, 16.33], [2.91, 4.1, 16.33], [0.18, 2.05, 16.36], [3.02, 6.15, 16.75], [4.59, 3.79, 17.56], [4.59, 0.31, 17.56], [1.67, 3.79, 17.99], [1.67, 0.31, 17.99], [0.11, 6.15, 18.8], [3.09, 2.05, 19.18], [0.0, 0.0, 19.22], [0.0, 4.1, 19.22], [2.74, 6.15, 19.25], [5.72, 2.05, 19.64], [4.15, 4.41, 20.45], [4.15, 7.89, 20.45], [1.26, 4.41, 20.87], [1.25, 7.87, 20.88], [2.78, 2.05, 21.73], [5.66, 6.12, 22.1], [2.87, 8.19, 22.11], [2.93, 4.11, 22.14], [0.19, 2.13, 22.11], [3.09, 6.16, 22.53], [4.7, 3.86, 23.26], [4.68, 0.31, 23.18], [1.71, 3.92, 23.79], [1.72, 0.18, 23.84], [0.12, 6.19, 24.78], [2.75, 2.11, 25.09], [5.6, 0.05, 24.88], [5.7, 4.09, 25.08], [2.7, 6.1, 25.01], [0.19, 2.01, 25.35], [4.0, 4.16, 25.94], [4.0, 8.15, 26.04], [4.42, 2.41, 44.44], [4.41, 6.16, 44.45], [1.49, 4.29, 44.23], [1.51, 6.4, 41.62], [1.5, 2.17, 41.62], [4.41, 0.19, 41.78], [4.42, 2.27, 38.92], [4.42, 6.3, 38.92], [1.51, 4.29, 38.92], [1.51, 6.37, 36.16], [1.5, 2.2, 36.16], [4.42, 0.18, 36.16], [4.42, 2.27, 33.4], [4.42, 6.3, 33.4], [1.51, 4.29, 33.4], [1.48, 6.4, 30.62], [1.52, 2.22, 30.61], [4.42, 0.18, 30.72], [4.55, 2.16, 27.97], [4.32, 6.17, 28.05], [1.31, 4.37, 27.68]], "relaxed_positions_A": [[1.92, 4.05, 6.75], [1.92, 0.05, 6.75], [5.61, 6.15, 7.26], [3.08, 2.05, 7.63], [0.24, 8.16, 7.7], [0.24, 4.15, 7.7], [3.06, 6.16, 7.47], [5.65, 2.05, 7.7], [4.13, 4.29, 8.85], [4.13, 8.01, 8.85], [1.12, 4.35, 9.45], [1.12, 7.95, 9.45], [2.74, 2.05, 10.12], [5.63, 6.15, 10.55], [2.95, 0.01, 10.52], [2.95, 4.09, 10.52], [0.18, 2.05, 10.58], [3.03, 6.15, 10.93], [4.59, 3.79, 11.77], [4.59, 0.31, 11.77], [1.67, 3.79, 12.21], [1.67, 0.31, 12.21], [0.11, 6.15, 13.02], [3.09, 2.05, 13.4], [0.0, 0.0, 13.44], [0.0, 4.1, 13.44], [2.74, 6.15, 13.47], [5.72, 2.05, 13.86], [4.15, 4.41, 14.66], [4.15, 7.89, 14.66], [1.24, 4.41, 15.1], [1.24, 7.89, 15.1], [2.81, 2.05, 15.91], [5.65, 6.15, 16.29], [2.91, 0.0, 16.33], [2.91, 4.1, 16.33], [0.18, 2.05, 16.36], [3.02, 6.15, 16.75], [4.59, 3.79, 17.56], [4.59, 0.31, 17.56], [1.67, 3.79, 17.99], [1.67, 0.31, 17.99], [0.11, 6.15, 18.8], [3.09, 2.05, 19.18], [0.0, 0.0, 19.22], [0.0, 4.1, 19.22], [2.74, 6.15, 19.25], [5.72, 2.05, 19.64], [4.15, 4.41, 20.45], [4.15, 7.89, 20.45], [1.26, 4.41, 20.88], [1.25, 7.87, 20.88], [2.78, 2.05, 21.74], [5.67, 6.12, 22.11], [2.87, 8.19, 22.11], [2.93, 4.11, 22.14], [0.2, 2.12, 22.11], [3.09, 6.16, 22.54], [4.7, 3.85, 23.27], [4.67, 0.32, 23.2], [1.7, 3.93, 23.79], [1.71, 0.17, 23.83], [0.11, 6.19, 24.81], [2.75, 2.11, 25.09], [5.59, 0.05, 24.89], [5.7, 4.08, 25.08], [2.7, 6.09, 25.01], [0.21, 2.01, 25.37], [4.0, 4.15, 25.94], [3.99, 8.16, 26.04], [4.42, 2.42, 44.44], [4.41, 6.17, 44.45], [1.5, 4.3, 44.23], [1.51, 6.41, 41.62], [1.51, 2.18, 41.62], [4.42, 0.2, 41.78], [4.43, 2.28, 38.92], [4.42, 6.31, 38.92], [1.51, 4.3, 38.92], [1.51, 6.38, 36.16], [1.51, 2.21, 36.16], [4.42, 0.19, 36.16], [4.43, 2.28, 33.4], [4.42, 6.31, 33.4], [1.51, 4.3, 33.4], [1.48, 6.41, 30.62], [1.53, 2.24, 30.6], [4.42, 0.19, 30.72], [4.55, 2.17, 27.97], [4.33, 6.16, 28.05], [1.31, 4.37, 27.71]], "largest_force_eV_per_A": 0.061}, "run_times": ["structure search with the learned potential PET-MAD and D3 (91 atoms): 242 s on 16 vCPUs (AMD EPYC).", "r²SCAN+rVV10 potentials and edges of a bulk crystal in our DFT code, 2 runs (3 to 20 atoms): 5 to 7 s each on 16 vCPUs (AMD EPYC).", "HSE06 band edges of a bulk crystal in our DFT code (20 atoms): 8 s on 60 vCPUs (AMD EPYC).", "HSE06 band edges of a bulk crystal in our DFT code (3 atoms): 5 s on 16 vCPUs (AMD EPYC).", "r²SCAN+rVV10 relaxation of a slab in our DFT code, 5 runs (21 to 91 atoms): 31 to 394 s each on 16 vCPUs (Intel Xeon).", "r²SCAN+rVV10 single point of a slab in our DFT code, 5 runs (21 to 91 atoms): 26 to 137 s each on 16 vCPUs (Intel Xeon)."]}